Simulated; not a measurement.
{"formula": "Li4RaB2N4", "space_group": "C2/c", "property": "band gap", "method": {"name": "HSE06, without phonons or spin–orbit coupling, but for the values that name the coupling", "program": "dft", "known_error": "In our tests on 150 semiconductors to which it gave 1 to 4 eV, HSE06 missed the measured gap by 0.3 eV on average, and was up to about 1 eV too narrow in ionic ones."}, "notes": ["The change that spin–orbit coupling makes to the gap is from HSE06 made self-consistent with it.", "Coordinates of k are in the reciprocal axes of the conventional cell.", "The remaining notes are on the crystal's structure and ground state.", "Nearly all the compounds of Ra from which the hull is built are copies of like elements' compounds, so a missing competing phase is likelier than usual."], "caution": "The crystal's structure or ground state is in some doubt; see the notes after the results.", "values": {"band_gap_eV": 3.72, "gap_type": "indirect", "valence_top_at": "zone-boundary point k = (0, 1, 0)", "conduction_bottom_at": "Γ", "least_direct_gap_eV": 4.11, "least_direct_gap_at": "Γ", "band_gap_with_spin_orbit_eV": 3.73, "least_direct_gap_with_spin_orbit_eV": 4.11}, "structure": {"cell": {"a": 8.2, "b": 8.133, "c": 8.113, "beta": 105.4}, "sites": [["Li", "8f", 0.082, 0.0902, 0.1225], ["Li", "8f", 0.1328, 0.3043, 0.3783], ["Ra", "4e", 0, 0.686, 0.25], ["B", "8f", 0.2245, 0.4465, 0.0952], ["N", "8f", 0.1198, 0.3339, 0.1284], ["N", "8f", 0.1698, 0.0581, 0.4401]], "relaxed_in": "r²SCAN", "starting_structure": "a guess, made by putting other elements into another crystal's structure, with its cell estimated from like compounds, by learned potentials and a fit to DFT's volumes"}, "ground_state": {"method": "r²SCAN", "program": "dft", "energy_above_hull_meV_per_atom": 0, "band_gap_eV": 3.2, "band_gap_with_spin_orbit_eV": 3.21, "magnetic_order": "none"}, "notes_on_the_results": {"notes": ["The remaining notes are on the crystal's structure and ground state.", "The crystal's relaxation moved far from the starting structure.", "The crystal's relaxation began in space group P-1 with 22 atoms in the primitive cell, and ended within 0.03 Å of the higher symmetry of space group C2/c."]}, "run_times": {"this_property": ["HSE06 single point with band energies, 2 runs (22 atoms): 16 s (18 k-points, bands at 1 k-point) and 37 s (24 k-points, bands at 3 k-points) on 16 vCPUs (Intel Xeon).", "HSE06+SOC single point with band energies (22 atoms, 18 k-points, bands at 1 k-point): 4.2 min on 32 vCPUs (Intel Xeon).", "Together these used 2.5 vCPU-hours."]}}